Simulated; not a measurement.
{"formula": "La3Rh3Te4", "space_group": "I-43d", "property": "Bader charges", "method": {"name": "r²SCAN, with Bader's analysis of the density", "program": "our DFT code", "known_error": "In our tests on over 100 crystals, our DFT code's and VASP's mean charges of an element differed by 0.01 e in the median, and by about 0.3 e at most, in perchlorates, where our DFT code's match a calculation with all the electrons."}, "notes": ["A Bader charge is not an oxidation state: in a salt it's usually smaller, and in an alloy it also counts how the atoms share the space.", "Our own script averages the atoms' charges, and gives any maximum of the density on a bond between two like atoms of a non-metal or metalloid to those atoms.", "Electrons between the atoms, as in an electride, count as an atom's unless the density has a maximum there.", "The values leave out spin–orbit coupling."], "caution": "The crystal's structure or ground state is in some doubt; see the notes after the results.", "structure": {"cell": {"a": 9.968}, "sites": [["La", "12a", 0.375, 0, 0.25], ["Rh", "12b", 0.875, 0, 0.25], ["Te", "16c", 0.0781, 0.0781, 0.0781]], "relaxed_in": "r²SCAN", "starting_structure": "a guess, made by putting other elements into another crystal's structure, and relaxing or resizing it with learned potentials"}, "values": {"mean_charges_e": {"La": 1.57, "Rh": -0.73, "Te": -0.63}, "mean_basin_volumes_Å3": {"La": 21.6, "Rh": 20.8, "Te": 30.1}}, "ground_state": {"method": "r²SCAN", "program": "our DFT code", "energy_above_hull_meV_per_atom": 54, "magnetic_order": "none", "kind_of_order_is_decided_in_this_method": false}, "notes_on_the_results": {"notes": ["The remaining notes are on the crystal's structure and ground state.", "The magnetic order is undecided, since the lowest states are too close to rank with confidence."]}, "run_times": {"this_property": ["Our DFT code, r²SCAN single point with Bader charges (20 atoms, 6×6×6 k-mesh): 2.4 min on 4 vCPUs (Intel Xeon)."]}}